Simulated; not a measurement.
{"formula": "FrCaPS4", "space_group": "P2_1/m", "property": "effective masses", "method": {"name": "r²SCAN+rVV10 without spin–orbit coupling or phonons, as the bare bands' conductivity masses, averaged over each edge's carriers at 300 K", "program": "The DFT code and BoltzTraP2 26.3.1", "known_error": "In our tests against HSE06 with spin–orbit coupling, r²SCAN's mean masses were 8% off for the electrons of 12 semiconductors and 13% off for the holes of nine, which were mostly too light."}, "notes": ["A carrier's mass is the harmonic mean over directions.", "The distance to the next band is the least at one k-point, among the states within 0.1 eV of the edge.", "Coordinates of k are in the reciprocal axes of the conventional cell.", "The remaining notes are on the crystal's structure and ground state.", "Nearly all the compounds of Fr from which the hull is built are copies of like elements' compounds, so a missing competing phase is likelier than usual.", "The gap in r²SCAN+rVV10 is typically 20 to 30% too narrow, by our tests."], "values": {"electron_mass_mₑ": 0.73, "electron_masses_by_direction_mₑ": {"along b": 0.54, "at 11° from the normal to the ab plane": 0.74, "at 11° from a": 1.1}, "electron_density_of_states_mass_mₑ": 0.71, "effective_density_of_conduction_states_at_300_K_per_cm3": 1.5e+19, "conduction_bottom_at": "zone-boundary point k = (0.5, 0, 0)", "distance_to_the_next_conduction_band_eV": 0.25, "hole_mass_mₑ": 1.7, "hole_masses_by_direction_mₑ": {"along b": 0.7, "along a": 3.3, "normal to the ab plane": 34}, "hole_density_of_states_mass_mₑ": 4.0, "effective_density_of_valence_states_at_300_K_per_cm3": 2e+20, "valence_top_at": "near k = (0.27, 0, −0.52)", "distance_to_the_next_valence_band_eV": 0.11}, "structure": {"cell": {"a": 6.322, "b": 6.756, "c": 9.515, "beta": 109.97}, "sites": [["Fr", "2e", 0.2103, 0.25, 0.4289], ["Ca", "2e", 0.2713, 0.25, 0.9599], ["P", "2e", 0.6933, 0.25, 0.8296], ["S", "2e", 0.884, 0.25, 0.6952], ["S", "2e", 0.8895, 0.25, 0.0497], ["S", "4f", 0.5136, 0.5069, 0.2088]], "relaxed_in": "r²SCAN+rVV10", "starting_structure": "a guess, made by putting other elements into another crystal's structure, with its cell estimated from like compounds, by learned potentials and a fit to DFT's volumes"}, "ground_state": {"method": "r²SCAN+rVV10", "program": "dft", "energy_above_hull_meV_per_atom": 0, "magnetic_order": "none"}, "run_times": {"this_property": ["r²SCAN+rVV10 single point with band energies, 5 runs (14 atoms, 24 k-points): from 15 s (bands at 203 k-points) to 77 s (bands at 320 k-points) on 16 vCPUs, summing to 3.5 min.", "r²SCAN+rVV10 single point with band energies (14 atoms, 24 k-points, bands at 1 k-point): 45 s on 4 vCPUs (Intel Xeon).", "BoltzTraP2, band interpolation and Boltzmann transport (14 atoms, 7 bands, 478 irreducible k-points): 7 s on 4 vCPUs (AMD EPYC).", "Together these used 60 vCPU-minutes."]}}